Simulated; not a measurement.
{"series": "Adsorption of the compounds SiX4 on bare α-Al₂O₃(0001), beyond DFT", "what_changes": "the ligands", "about": "These values are gathered from the members' own records, and the series may have further members that aren't given here. A pair of members is compared in the methods that have both. The methods disagree on it if two put it in opposite orders, each by more than any stated margin, and it's otherwise too close to tell if one is within that margin. Signs are counted likewise. A percentage is null where the mean size is within the margin. Agreement between methods doesn't show that they're right.", "quantities": [{"quantity": "adsorption energy, in eV", "methods_and_checks": ["Plane-wave PAW DFT, with one adsorbate in a periodic slab's cell. A learned potential proposed the poses, r²SCAN+rVV10 relaxed the best, and the other functionals took its lowest structure, which they relaxed again on metals and left as it was elsewhere, so another form may be lower in them. Each value is for the lowest structure found in which the adsorbate stays whole, counted from the clean slab and the free adsorbate, and is negative for binding. A member that reacted in every start, or in effect in its lowest structure, is missing. Reactions weren't searched for and no barrier was calculated, so a member with no remark on a lower product may be only metastable too. Members can also differ in their cell, as each one's coverage shows, and unlike surfaces in their slab's thickness and in how fully they're ended. The methods beyond DFT are single points on r²SCAN+rVV10's structures. The RPA takes the whole slab and PBEsol's orbitals, and rSE adds renormalised single excitations. A CCSD(T)-corrected value is RPA+rSE's on the slab, or failing that r²SCAN+rVV10's, plus CCSD(T)'s difference from it on a capped cluster."], "members": [{"member": "SiH4", "note": "0.7 per nm²; H partly bonded to the surface's Al at 1.88 Å; the search also met a lower product of a reaction, at -1.11 eV in r²SCAN+rVV10; in r²SCAN+rVV10 its class is unchecked against measurements; in RPA+rSE its class is unchecked against measurements", "RPA+rSE": -0.52, "RPA": -0.38, "r²SCAN+rVV10": -0.54, "rev-vdW-DF2": -0.48, "RPBE-D3": -0.49, "HSE06-D3": -0.64, "ωB97M-V": -0.53}, {"member": "SiCl4", "note": "0.7 per nm²; Cl bonded to the surface's Al at 2.48 Å; the search also met a lower product of a reaction, at -2.23 eV in r²SCAN+rVV10; in r²SCAN+rVV10 its class is unchecked against measurements; in RPA+rSE its class is unchecked against measurements", "RPA+rSE": -0.66, "RPA": -0.49, "r²SCAN+rVV10": -0.71, "rev-vdW-DF2": -0.61, "RPBE-D3": -0.64, "HSE06-D3": -0.9, "ωB97M-V": -0.74}], "agreement": {"margin": 0.05, "all methods": {"on_each_member's_sign": {"agree": 2, "disagree": 0}, "on_each_pair's_order": {"agree": 1, "disagree": 0}}, "RPA against RPA+rSE": {"on_each_member's_sign": {"agree": 2, "disagree": 0}, "on_each_pair's_order": {"agree": 1, "disagree": 0}, "mean_difference": 0.155, "mean_absolute_difference_as_percent_of_the_mean_size": 26.3, "mean_absolute_difference_in_changes_between_members_as_percent_of_their_mean_size": 21.4}, "r²SCAN+rVV10 against RPA+rSE": {"on_each_member's_sign": {"agree": 2, "disagree": 0}, "on_each_pair's_order": {"agree": 1, "disagree": 0}, "mean_difference": -0.035, "mean_absolute_difference_as_percent_of_the_mean_size": 5.9, "mean_absolute_difference_in_changes_between_members_as_percent_of_their_mean_size": 21.4}, "rev-vdW-DF2 against RPA+rSE": {"on_each_member's_sign": {"agree": 2, "disagree": 0}, "on_each_pair's_order": {"agree": 1, "disagree": 0}, "mean_difference": 0.045, "mean_absolute_difference_as_percent_of_the_mean_size": 7.6, "mean_absolute_difference_in_changes_between_members_as_percent_of_their_mean_size": 7.1}, "RPBE-D3 against RPA+rSE": {"on_each_member's_sign": {"agree": 2, "disagree": 0}, "on_each_pair's_order": {"agree": 1, "disagree": 0}, "mean_difference": 0.025, "mean_absolute_difference_as_percent_of_the_mean_size": 4.2, "mean_absolute_difference_in_changes_between_members_as_percent_of_their_mean_size": 7.1}, "HSE06-D3 against RPA+rSE": {"on_each_member's_sign": {"agree": 2, "disagree": 0}, "on_each_pair's_order": {"agree": 1, "disagree": 0}, "mean_difference": -0.18, "mean_absolute_difference_as_percent_of_the_mean_size": 30.5, "mean_absolute_difference_in_changes_between_members_as_percent_of_their_mean_size": 85.7}, "ωB97M-V against RPA+rSE": {"on_each_member's_sign": {"agree": 2, "disagree": 0}, "on_each_pair's_order": {"agree": 1, "disagree": 0}, "mean_difference": -0.045, "mean_absolute_difference_as_percent_of_the_mean_size": 7.6, "mean_absolute_difference_in_changes_between_members_as_percent_of_their_mean_size": 50.0}}}]}